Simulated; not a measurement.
{"formula": "CaNiIO6", "space_group": "P312", "property": "magnetic ground state among collinear orders", "method": {"name": "r²SCAN", "program": "dft", "known_error": "On insulators without a U in our tests, it told rightly whether a magnet has a net moment or is an antiferromagnet in 124 of 135, missed measured ordered moments by 0.4 μB on average, and gave an order to 9 of 22 that really have none. Its competing phases and elements may have used any of our builds. Put on one zero, their energies agreed within 0.13 meV per atom in nine of ten, but about one magnetic run in fifty ended in another state."}, "notes": ["The moments are spins alone, and a site's is that within a sphere whose radius is about 0.4 of its atom's shortest bond.", "The values with spin–orbit coupling rest on a further run, with no atom moved and the spins started along c. All the others leave it out."], "caution": "Some of these results are doubtful; see the notes after them.", "values": {"magnetic_order": "ferromagnetic", "kind_of_order_is_decided_in_this_method": false, "net_moment_μB_per_formula_unit": 1.0, "magnetisation_T": 0.1, "site_moments_μB": {"Ni": 0.85, "O": [0.07, -0.01]}, "with_spin_orbit": {"sizes_of_spin_moments_μB": {"Ni": 0.85}, "net_spin_moment_μB_per_formula_unit": 1.0}, "without_it_on_the_same_k_points": {"sizes_of_spin_moments_μB": {"Ni": 0.85}, "net_spin_moment_μB_per_formula_unit": 1.0}, "list_of_orders_from_another_structure_or_filling": [{"order": "parallel spins", "energy_meV_per_magnetic_atom": 0}, {"order": "spins opposed in none of the Ni–Ni pairs at 5.04 Å and all at 5.06 Å", "energy_meV_per_magnetic_atom": 2.7}, {"order": "spins opposed in 1/3 of the Ni–Ni pairs at 5.04 Å and none at 5.06 Å", "energy_meV_per_magnetic_atom": 19.3}, {"order": "spins opposed in 2/3 of the Ni–Ni pairs at 5.04 Å and half at 5.06 Å", "energy_meV_per_magnetic_atom": 34}]}, "structure": {"cell": {"a": 5.035, "c": 5.065}, "sites": [["Ca", "1a", 0, 0, 0], ["Ni", "1d", "1/3", "2/3", 0.5], ["I", "1f", "2/3", "1/3", 0.5], ["O", "6l", 0.3748, 0.0091, 0.7095]], "relaxed_in": "r²SCAN", "starting_structure": "a guess, made by putting other elements into a structure that a learned potential had relaxed, and scaling its cell"}, "ground_state": {"method": "r²SCAN", "program": "dft", "energy_above_hull_meV_per_atom": 0}, "notes_on_the_results": {"notes": ["By their coarse meshes of k-points, the list's energies can be several meV off.", "The runs in the list of orders had another structure, spin state or filling of the orbitals than the ground state, so their energies don't measure the coupling of its spins.", "The magnetic order is undecided, since the lowest states are too close to rank with confidence. One of them has opposed spins and no net moment, and the values are for another.", "This is the lowest state found from nine collinear starts. The list's distances and energies, per Ni, are from rougher runs with fewer k-points, on the structure to which parallel spins first relaxed. With the two compared states relaxed and with the full k-points, the best other state (spins opposed in 2/3 of the pairs at 5.04 Å and half at 5.06 Å) lies 0.1 meV per Ni higher. The best other state turns over less often than the simplest orders do, as with two layers up and two down, or unevenly, as with one spin in four. Against parallel spins, the lowest of the simplest lies at +37 meV per Ni in the rougher runs. The gap depends on the order: in r²SCAN and on the same k-points, another state, with opposed spins and no net moment, has a gap that is 0.26 eV wider. The list leaves out further states, from +37 up.", "Parallel spins gain 127 meV per Ni on leaving the crystal's symmetry, under which the electrons share a degenerate level's orbitals equally. That comes from filling some of those orbitals rather than others, together with the distortion, and mostly from the filling if the atoms hardly move.", "A distortion to a lower symmetry strains the crystal by up to 1.5% and shifts atoms by up to 0.10 Å, which is averaged out in the structure that is given. Before that averaging, Ni has 6 O at 1.86 to 2.05 Å.", "Without a U, the gap in r²SCAN of a compound with moments on an open d shell can be several times too narrow."]}}